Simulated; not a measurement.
{"formula": "Bi2V3S6", "space_group": "P6_3/mcm", "property": "altermagnetism and spin splitting", "method": {"name": "r²SCAN", "program": "dft", "known_error": "Its classing of a given order agreed with a second analysis for all 137 antiferromagnets in our tests, so it is as sure as the calculated order and structure."}, "notes": ["In the calculated order, spins are parallel out to 3.13 Å, and opposed in 2/3 of the V–V pairs at 3.30 Å. The real crystal's pattern can be another.", "The values leave out spin–orbit coupling.", "The remaining notes are on the crystal's structure and ground state.", "Without a U, r²SCAN can turn an insulating sulfide or selenide with moments into a metal, as r²SCAN did GaV₄S₈ in our tests, though most such metals had no gap in HSE06 either.", "r²SCAN can give a metal moments that are too large, or that the real one lacks, and can choose the wrong order."], "caution": "The crystal's structure or ground state is in some doubt; see the notes after the results.", "values": {"is_altermagnet": false, "largest_spin_moment_within_a_sphere_μB": 1.0}, "structure": {"cell": {"a": 5.619, "c": 16.94}, "sites": [["Bi", "4d", "1/3", "2/3", 0], ["V", "6g", 0.3219, 0, 0.25], ["S", "4e", 0, 0, 0.1616], ["S", "8h", "1/3", "2/3", 0.1666]], "relaxed_in": "r²SCAN", "starting_structure": "a guess, made by putting other elements into another crystal's structure, and relaxing or resizing it with learned potentials"}, "ground_state": {"method": "r²SCAN", "program": "dft", "energy_above_hull_meV_per_atom": 55, "magnetic_order": "antiferromagnetic"}, "notes_on_the_results": {"notes": ["It isn't an altermagnet, since a translation takes one spin's atoms to the other's, which makes the two spins' bands the same at every k-point. None of the orders that were searched is one.", "The remaining notes are on the crystal's structure and ground state.", "In its magnetic order, a distortion shifts atoms by up to 0.03 Å, which is averaged out in the structure that is given.", "Spin–orbit coupling takes the ground state's density of states at the Fermi level from 0.11 to 0.09 per eV per atom."]}}